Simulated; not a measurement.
{"formula": "La3(TeO6)(BO3)", "space_group": "P6_3", "property": "lattice thermal conductivity", "of": {"temperature_K": 300}, "method": {"name": "the phonons' Boltzmann equation with three-phonon, four-phonon and isotope scattering, and wave-like tunnelling between branches, on forces from r²SCAN", "program": "The DFT code, phono3py 4.13 and FourPhonon 1.3, with our own scripts for the force constants", "known_error": "In our test of r²SCAN near 300 K on 44 crystals that are bonded in three dimensions, it lay typically 13% above single crystals' measured values and 50% above polycrystals', and one in ten was off by a factor of 2."}, "notes": ["The crystal is taken as perfectly ordered, and any mixing of its elements on one kind of site, as in a solid solution, would usually lower the conductivity, and greatly if their masses differ widely.", "The conductivity is a mean over directions, for the perfect lattice as it is at 0 K, whether or not that survives to this temperature.", "The force constants were fitted to the forces in 50 randomly displaced supercells, with Born charges found by perturbation theory with r²SCAN.", "The strongest bonds set the cubic forces' share, which says little of a loosely held atom.", "The carriers' medians are weighted by the heat that each mode carries, and that of the free path needn't be the product of the other two. These medians follow whichever modes still carry the heat, so more scattering can raise them.", "Branches are counted from the lowest at each wavevector.", "The phonons' mesh has 225 wavevectors, and a listed mode's share of the heat is that of all its equivalent wavevectors together. The modes nearest Γ also stand for the longer waves that the mesh misses, so their shares, and those of the lowest frequencies, depend on the mesh.", "Tunnelling between branches is in the conductivity, and is left out of the shares of the heat and of the medians.", "An element's sites are numbered in the order in which the structure lists them.", "Wavevectors q are in the reciprocal axes of the conventional cell.", "The values leave out spin–orbit coupling.", "The remaining notes are on the crystal's structure and ground state.", "The gap in r²SCAN is typically 20 to 30% too narrow, by our tests."], "structure": {"cell": {"a": 8.929, "c": 5.685}, "sites": [["La", "6c", 0.0729, 0.3523, 0], ["B", "2a", 0, 0, 0.334], ["Te", "2b", "1/3", "2/3", 0.4588], ["O", "6c", 0.0393, 0.1697, 0.3414], ["O", "6c", 0.1365, 0.605, 0.25], ["O", "6c", 0.2236, 0.7579, 0.6541]], "relaxed_in": "r²SCAN", "starting_structure": "a guess, made by putting other elements into another crystal's structure, and relaxing or resizing it with learned potentials"}, "values": {"conductivity_W_per_m_K": 2.6, "conductivity_by_axis_W_per_m_K": {"a": 2.3, "b": 2.3, "c": 3.2}, "isotopically_pure_conductivity_W_per_m_K": 2.7, "conductivity_in_100_nm_grains_W_per_m_K": 1.9, "conductivity_by_axis_within_one_100_nm_grain_W_per_m_K": {"a": 1.7, "b": 1.7, "c": 2.4}, "frequency_below_which_heat_is_carried_in_100_nm_grains_cm-1": {"50%": 55, "90%": 179}, "percent_of_heat_by_the_lowest_three_branches_in_100_nm_grains": 72, "lattice_thermal_diffusivity_mm2_per_s": 1.2, "isochoric_heat_capacity_MJ_per_m3_K": 2.19, "heat_carriers": {"median_free_path_nm": 31, "median_speed_km_per_s": 2.6, "median_lifetime_ps": 11, "percent_of_heat_capacity_that_carries_half_the_heat": 0.58}, "frequency_below_which_heat_is_carried_cm-1": {"50%": 45, "90%": 129}, "percent_of_heat_by_frequency_cm-1": {"0 to 25": 10, "25 to 50": 46, "50 to 75": 23, "75 to 100": 8, "100 to 125": 3, "125 to 150": 1, "150 to 175": 1, "175 to 200": 1, "200 to 225": 1, "225 to 250": 1, "over 250": 5}, "percent_of_heat_by_branch": {"1": 32, "2": 27, "3": 22, "4": 2, "5": 2, "6": 1, "7 to 84": 14}, "modes_that_carry_the_most_heat": [{"branch": 1, "at": "q = (1/5, 0, 1/9)", "equivalent_wavevectors": 12, "frequency_cm-1": 29, "speed_km_per_s": 2.6, "lifetime_ps": 36, "percent_of_heat": 9.7}, {"branch": 3, "at": "q = (1/5, 0, 0)", "equivalent_wavevectors": 6, "frequency_cm-1": 45, "speed_km_per_s": 4.7, "lifetime_ps": 12, "percent_of_heat": 6.2}, {"branch": 1, "at": "q = (1/5, 0, 0)", "equivalent_wavevectors": 6, "frequency_cm-1": 24, "speed_km_per_s": 2.8, "lifetime_ps": 30, "percent_of_heat": 5.5}, {"branch": 3, "at": "q = (0, 0, 1/9)", "equivalent_wavevectors": 2, "frequency_cm-1": 35, "speed_km_per_s": 5.2, "lifetime_ps": 33, "percent_of_heat": 5.5}, {"branch": 2, "at": "q = (1/5, 0, 1/9)", "equivalent_wavevectors": 12, "frequency_cm-1": 31, "speed_km_per_s": 2.8, "lifetime_ps": 18, "percent_of_heat": 5.4}, {"branch": 3, "at": "q = (1/5, 0, 1/9)", "equivalent_wavevectors": 12, "frequency_cm-1": 57, "speed_km_per_s": 4.6, "lifetime_ps": 6.5, "percent_of_heat": 5.3}, {"branch": 2, "at": "q = (1/5, 0, 0)", "equivalent_wavevectors": 6, "frequency_cm-1": 26, "speed_km_per_s": 2.9, "lifetime_ps": 23, "percent_of_heat": 4.7}, {"branch": 2, "at": "q = (1/5, 1/5, 1/9)", "equivalent_wavevectors": 12, "frequency_cm-1": 45, "speed_km_per_s": 2.8, "lifetime_ps": 13, "percent_of_heat": 3.1}], "heat_capacity_weighted_anharmonic_linewidth_percent_of_frequency": 2.0, "cubic_forces_at_classical_thermal_displacements_percent_of_harmonic": 13, "four_phonon_percent_of_heat_carrying_phonons_scattering": 6, "tunnelling_percent_of_conductivity": 13}, "ground_state": {"method": "r²SCAN", "program": "dft", "energy_above_hull_meV_per_atom": 0, "magnetic_order": "none"}, "notes_on_the_results": {"notes": ["The conductivity would be 6% higher without four-phonon scattering, and unchanged in the relaxation-time approximation.", "Our own correction for the longest sound waves, which phono3py's mesh samples poorly, gives 16% of the conductivity.", "The grains' walls are taken to scatter every phonon. The conductivity in grains includes 0.33 W/(m K) of tunnelling, which was calculated again with the walls' scattering added to the modes' widths. The values by axis within one grain include tunnelling.", "Tunnelling isn't calculated again for the mean values without four-phonon scattering and with one isotope of each element, but is held at 0.33 W/(m K).", "By the fitted force constants, the lowest optical mode at Γ is 79 cm⁻¹, with 62% of its kinetic energy on O (31% on O2 and 31% on O3), 26% on Te and 12% on La; and the lowest mode of the waves that double the cell, at M, is 54 cm⁻¹, moving the atoms mostly perpendicular to c, with 67% of its kinetic energy on La, 19% on O and 12% on Te. A mode can be low because its atoms are heavy, so these shares needn't show which atom is held most loosely.", "A separate calculation of its harmonic spectrum, by frozen waves, found no imaginary mode at its own wavevectors."]}, "run_times": {"this_property": ["Drawing of randomly displaced supercells: 2 s on 4 vCPUs (AMD EPYC).", "r²SCAN single point, 54 runs: from 7 s (112 atoms, 2 k-points) to 43 s (140 atoms, 6 k-points) on 16 vCPUs (AMD EPYC), summing to 20 min.", "r²SCAN DFPT permittivity and Born charges with their ground state (28 atoms, 36 k-points, further k-points of its own for the field's response): 22 s on 16 vCPUs (AMD EPYC).", "phono3py and FourPhonon, phonon Boltzmann transport with three-phonon scattering and randomly sampled four-phonon processes, after a fit of force constants to given forces (28 atoms, 225 three-phonon q-points): 4.1 min on 16 vCPUs (AMD EPYC).", "Together these used 6.5 vCPU-hours."]}}